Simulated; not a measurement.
{"material": "amorphous Si₃₅Al₂₃Sc₂₃Y₁₉ oxynitride with 7% N", "family": "silicate, aluminate and oxynitride glasses", "design": {"Al": 23, "Mg": 0, "Sr": 0, "La": 0, "Y": 19, "Sc": 23, "Ta": 0, "Ti": 0, "nitrogen": 7}, "nominal_atomic_percent": {"Si": 13.37, "Al": 8.78, "Sc": 8.78, "Y": 7.26, "O": 57.48, "N": 4.33}, "method": "One small cell of this glass, which a learned potential quenched from the melt. r²SCAN in the DFT code relaxed the atoms without spin, in a cell whose volume the potential had set, and HSE06 was run on the result. A gap lies between a cell's highest filled and lowest empty levels at Γ, so tail and defect states count. The formation energy is from the elements' crystals and O₂ and N₂ molecules, with no correction. The quench is many orders of magnitude faster than any real melt's, and the glass has no hydrogen or pores, so a deposited film may be denser or lighter. This composition may crystallise, unmix or lose nitrogen when it is really melted.", "check_against_measurements": "None of these values has been checked against measurements.", "atoms_in_the_cell": {"Al": 7, "N": 3, "O": 47, "Sc": 8, "Si": 10, "Y": 6}, "shows_crystalline_order": false, "formation_energy_ev_per_atom": -3.209, "r2scan_gap_ev": 4.249, "hse06_gap_ev": 5.355, "relaxation": {"converged": true, "steps": 10, "energy_change_ev": -0.11, "largest_force_left_ev_per_angstrom": 0.034}, "structure_from_the_learned_potential": {"cubic_cell_side_angstrom": 10.092, "positions_angstrom": {"Al": [[5.327, 8.602, 7.465], [1.6, 1.098, 2.658], [6.474, 9.465, 2.499], [0.303, 0.887, 6.813], [3.572, 3.623, 8.06], [9.784, 2.166, 4.625], [3.618, 0.564, 7.361]], "N": [[7.329, 5.637, 4.873], [0.05, 5.873, 3.988], [0.799, 9.529, 2.431]], "O": [[0.227, 2.175, 2.956], [7.518, 8.16, 9.199], [2.148, 8.835, 0.089], [2.159, 7.971, 4.775], [0.944, 2.424, 5.855], [9.408, 5.268, 6.672], [9.271, 0.906, 0.593], [9.538, 3.905, 9.291], [7.766, 6.199, 0.921], [7.009, 1.469, 5.544], [5.499, 0.217, 3.879], [9.632, 0.466, 5.191], [6.926, 8.902, 6.844], [4.856, 9.86, 8.591], [2.508, 4.461, 9.213], [6.188, 0.647, 1.171], [2.537, 4.679, 3.289], [8.707, 3.583, 4.695], [8.171, 10.072, 2.857], [7.092, 2.318, 9.47], [5.247, 2.94, 4.105], [4.336, 1.551, 6.011], [5.968, 5.804, 2.715], [1.702, 6.873, 7.597], [4.909, 2.8, 0.945], [7.484, 3.073, 1.844], [4.893, 6.914, 7.786], [1.631, 6.971, 2.127], [9.12, 8.387, 1.104], [9.048, 7.958, 5.532], [5.918, 8.141, 1.439], [9.728, 6.835, 9.145], [2.337, 1.831, 1.258], [4.834, 7.079, 4.714], [9.561, 9.268, 7.828], [7.234, 5.761, 8.168], [5.234, 4.225, 8.117], [3.49, 1.939, 8.528], [3.421, 9.09, 2.242], [4.02, 9.062, 6.382], [5.311, 5.858, 0.103], [3.032, 4.392, 6.545], [1.844, 0.157, 7.38], [6.954, 8.173, 3.785], [9.034, 1.689, 7.625], [2.702, 1.013, 3.988], [0.712, 4.563, 1.534]], "Sc": [[0.753, 5.208, 8.382], [7.818, 9.623, 5.124], [0.343, 7.995, 4.167], [3.614, 9.283, 4.335], [1.198, 8.553, 8.42], [6.88, 3.983, 3.614], [9.497, 3.026, 1.001], [8.418, 7.397, 7.329]], "Si": [[1.162, 5.488, 2.797], [8.539, 7.338, 0.049], [2.004, 8.512, 1.679], [9.35, 9.861, 1.753], [6.289, 6.743, 4.146], [5.672, 5.706, 8.575], [8.994, 5.231, 5.065], [5.548, 1.533, 4.905], [6.424, 2.267, 0.859], [6.199, 6.583, 1.267]], "Y": [[3.239, 6.594, 6.125], [7.978, 3.57, 7.812], [3.029, 3.883, 1.122], [7.883, 0.263, 8.814], [2.838, 3.033, 4.894], [3.951, 0.583, 0.34]]}}, "structure_relaxed_by_dft": {"cubic_cell_side_angstrom": 10.092, "positions_angstrom": {"Al": [[5.306, 8.581, 7.442], [1.581, 1.114, 2.634], [6.48, 9.468, 2.515], [0.287, 0.858, 6.824], [3.574, 3.641, 8.054], [9.799, 2.161, 4.623], [3.618, 0.569, 7.364]], "N": [[7.351, 5.628, 4.858], [0.096, 5.821, 4.022], [0.8, 9.538, 2.45]], "O": [[0.229, 2.201, 2.948], [7.574, 8.208, 9.214], [2.128, 8.827, 0.101], [2.127, 8.03, 4.765], [0.971, 2.408, 5.834], [9.404, 5.232, 6.686], [9.252, 0.864, 0.583], [9.503, 3.926, 9.3], [7.754, 6.202, 0.899], [6.985, 1.399, 5.708], [5.528, 0.211, 3.927], [9.605, 0.483, 5.194], [6.923, 8.823, 6.827], [4.846, 9.849, 8.572], [2.47, 4.463, 9.194], [6.179, 0.654, 1.19], [2.549, 4.651, 3.236], [8.691, 3.56, 4.693], [8.174, 10.086, 2.877], [7.045, 2.304, 9.441], [5.352, 2.932, 4.156], [4.297, 1.548, 5.985], [5.973, 5.812, 2.707], [1.667, 6.875, 7.589], [4.928, 2.82, 0.965], [7.53, 3.056, 1.808], [4.85, 6.904, 7.785], [1.611, 6.975, 2.155], [9.112, 8.333, 1.199], [9.054, 7.947, 5.506], [5.934, 8.157, 1.431], [9.754, 6.872, 9.179], [2.31, 1.822, 1.208], [4.847, 7.017, 4.742], [9.566, 9.297, 7.769], [7.23, 5.804, 8.171], [5.238, 4.236, 8.164], [3.513, 1.955, 8.527], [3.414, 9.095, 2.243], [4.009, 9.061, 6.359], [5.298, 5.904, 0.098], [3.063, 4.404, 6.533], [1.85, 0.162, 7.404], [6.964, 8.159, 3.773], [9.06, 1.735, 7.632], [2.698, 1.04, 3.949], [0.716, 4.565, 1.5]], "Sc": [[0.742, 5.237, 8.409], [7.822, 9.593, 5.122], [0.33, 7.963, 4.121], [3.577, 9.35, 4.336], [1.19, 8.564, 8.42], [6.91, 3.997, 3.573], [9.527, 3.011, 0.97], [8.428, 7.421, 7.331]], "Si": [[1.167, 5.46, 2.786], [8.547, 7.346, 0.07], [1.998, 8.514, 1.687], [9.345, 9.839, 1.766], [6.298, 6.738, 4.154], [5.671, 5.73, 8.574], [9.003, 5.203, 5.075], [5.58, 1.523, 4.964], [6.434, 2.261, 0.851], [6.202, 6.596, 1.264]], "Y": [[3.209, 6.615, 6.106], [7.945, 3.596, 7.814], [3.019, 3.863, 1.091], [7.876, 0.295, 8.762], [2.838, 3.048, 4.885], [3.954, 0.55, 0.345]]}}, "run_times": ["a learned potential's quench at 7 K/ps in LAMMPS, 4 melts to a run, 4 runs (398 atoms): 4,810 to 4,931 s each on 4 vCPUs (AMD EPYC).", "a learned potential's quench of 6 small cells in LAMMPS (81 atoms): 224 s on 4 vCPUs (AMD EPYC).", "r²SCAN relaxation, 6 runs (79 to 81 atoms): 22 to 122 s each on 16 vCPUs (AMD EPYC, Intel Xeon).", "r²SCAN single point, 6 runs (79 to 81 atoms): 7 to 13 s each on 16 vCPUs (AMD EPYC, Intel Xeon).", "HSE06 single point, 6 runs (79 to 81 atoms): 15 to 28 s each on 16 vCPUs (AMD EPYC, Intel Xeon)."]}